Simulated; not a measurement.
{"property": "local vibrational modes of a defect", "host": "zinc-blende AlAs", "formula": "AlAs", "defect": "an interstitial H", "symbol": "H_i", "charge": "+1", "space_group_of_the_host": "F-43m", "series": ["Local modes of an interstitial atom in zinc-blende AlAs", "Local modes of H_i in zinc-blende AlAs, by charge", "Local modes of H_i(+1) across hosts"], "method": "Every value is calculated by DFT, and not measured, in the plane-wave PAW program VASP 6.6.1, and is in the meta-GGA r²SCAN unless it's under another method's name. The cell has 64 sites, on the lattice of r²SCAN in our DFT code, with a shifted 2×2×2 k-mesh, a cutoff of 500 eV and the PAW files Al, As_GW and H_GW. Its charge has a uniform background, and its forces no correction for that. Each run began with a rough one in PBEsol, from neutral atoms, whose mismatch in charge can set off a BRMIX warning there. The form and spin that it starts from were the lowest at this charge in HSE06, in a search of many sites, shapes and spins in our DFT code, on an earlier build, in which this charge is stable for some Fermi levels. That leaves out states whose carrier spreads into the host's bands. Such a search misses a lower form in about 4% of cases. r²SCAN relaxed that start, and moved the light atom (H#1) by ±0.02 Å along three axes. The other force constants began as the perfect supercell's in r²SCAN, with guessed springs for new bonds. Those that a local mode needs were then calculated, by further moves along it, until at least 95% of it lay along calculated moves. That analysis is by our own code. To compare methods, r²SCAN, the screened hybrid HSE06 and the GGAs PBEsol and RPBE were each set to relax the defect in a cell of 64 sites with one k-point, and to move it there along the highest of those modes, up to three (only the highest of a degenerate set), allowing for a small change in their shape. All keep that one lattice. Each method's own would change its values. A stretch's anharmonic levels solve Schrödinger's equation on r²SCAN's curve along that mode alone. That leaves out its coupling to bends, rotation and the neighbours' own motion, which matters most for H between two atoms or in a strong hydrogen bond. There is no dispersion term, spin–orbit coupling, temperature or zero-point expansion of the lattice.", "lab_check": "For modes of H, r²SCAN passed a check against 43 measured lines, mostly stretches, in Si, Ge, III–V and II–VI compounds and oxides. Taking the anharmonic fundamental where one is given, it was 3.3% off on average and 12% at worst, and its changes between defects in one host were 15% off, with the right sign in all 61 that were over 3%. Ten of those stretches have only a harmonic value, which was 5% too high on average. With the same anharmonic shifts, HSE06 was about 4% off (mostly too high), PBEsol 6% (mostly too low) and RPBE 3%. Over both H and heavier atoms, 45 isotope shifts were 4.6% off. Most of the measured lines were read in abstracts, reviews and tables, and no mode in a gap of the host's bands was among them.", "known_error": "No larger cell was tried in this host. In silicon, a cell of this size with this k-mesh mostly gave wavenumbers up to 3% lower than one of 216 sites, and another structure for H beside Pt or Ag. Harder PAW files at 950 eV changed 115 defects' modes by 0.5% on average and 7% at most. Moving every atom changed three defects' by at most 0.2%. A mode near a band's edge can count as local in one cell and not in another, and one can be missed if it's weakly localised, above all in a gap, or if it lies mostly on a displaced neighbour. Under 1,000 cm⁻¹ HSE06's values, which come from its forces, are now and then rough. ", "definitions": "A local mode here lies outside the perfect crystal's phonon bands (over 1% above their top, or in a gap and 2.5% clear of them), and has at least 30% of its kinetic energy on the light atoms and their neighbours. The defect's other atoms may have modes of their own, which are given apart, and only where they were calculated and lie over 2% above the bands. The point group is that of the atoms within about 3 Å of the defect, to 0.05 Å. Modes that it makes degenerate are given as one, at their mean, since the cell's shape and its k-points can split them, and can lower the point group too. Wavenumbers are harmonic unless they're called anharmonic, and are for each element's commonest isotope. Whether a mode shows in infrared absorption or Raman scattering isn't calculated. A light atom's force constants and own wavenumbers are with every other atom held, along its three principal axes, and aren't lines of a spectrum. Its quartiles are those of the wavenumbers among which its kinetic energy along that axis is shared once all atoms move. Inside the host's bands these are rough, since they rest mostly on the perfect crystal's force constants, and are no sharp lines. A small v is a vacancy.", "structure_in_r²SCAN": {"shape": "One H lies between the sites, with 1 As at 1.54 Å and 1 Al at 1.82 Å. Of the host's other atoms, these have drawn apart: Al–As from 2.46 to 3.36 Å.", "point_group": "Cs, but within 0.15 Å of C3v", "atoms_Å": {"H#1": "0.000 0.000 0.000", "As#2": "0.909 -0.898 -0.858", "Al#3": "-1.030 1.042 1.086", "As#4": "-2.204 2.216 -0.653", "Al#5": "2.180 -2.170 0.848", "Al#6": "-0.788 -2.174 -2.134", "Al#7": "2.184 0.801 -2.132"}, "largest_force_left_eV/Å": 0.01}, "electrons_in_r²SCAN": {"net_spin_μB": 0, "least_gap_within_one_spin_at_the_k_point_eV": 2.02, "energies_of_other_net_spins_above_it_unrelaxed_with_64_sites_and_one_k_point_eV": {"2 μB": 2.02}}, "top_of_the_host's_phonon_bands_in_r²SCAN": "404 cm⁻¹, from the force constants of a perfect cell of 216 sites. Those lack the long-range field of the longest longitudinal optical waves, which may lie higher, or in a gap. Without that field a gap among the optical bands can also close, and a mode in it then isn't listed.", "local_modes": [{"r²SCAN_wavenumber_cm⁻¹": 2139, "degeneracy": 1, "lies": "430% above the host's phonon bands", "motion": "It mainly stretches As#2–H#1.", "shares_of_its_kinetic_energy": {"H#1": 0.99}, "moves_for_a_longest_of_1": {"H#1": "-0.58 0.58 0.57"}, "changes_of_bonds_with_those_moves": {"H#1–As#2": 1.01, "H#1–Al#3": -1.0}, "direction_of_H#1's_move": "1° from a ⟨111⟩ direction", "isotopes_in_r²SCAN": [{"change": "D in place of H at H#1", "wavenumber_cm⁻¹": 1519, "shift_cm⁻¹": -619.5, "ratio_of_H's_to_D's": 1.408}], "anharmonic_in_r²SCAN": {"fundamental_cm⁻¹": "not given, as the stretch pulls on the neighbours too hard for one coordinate to describe it, which makes its harmonic value rough too", "change_in_As#2–H#1_in_Å_and_energy_in_eV": ["-0.320 1.416", "-0.160 0.271", "0.000 0.000", "0.160 0.182", "0.320 0.689", "0.480 1.623"]}, "by_method_with_64_sites_and_one_k_point_cm⁻¹": {"r²SCAN": 2095, "HSE06": 2116, "PBEsol": 1927, "RPBE": 1992}, "methods'_range_as_%_of_their_mean": 9.3}, {"r²SCAN_wavenumber_cm⁻¹": 418, "degeneracy": 1, "lies": "3% above the host's phonon bands, but so near them that the longest longitudinal optical waves, which the cell lacks, may reach it", "shares_of_its_kinetic_energy": {"Al#3": 0.3, "Al#6": 0.13, "H#1": 0.12, "Al#7": 0.09}, "moves_for_a_longest_of_1": {"H#1": "-0.75 -0.66 -0.09", "Al#3": "-0.23 -0.20 -0.03", "Al#6": "-0.18 0.06 0.04", "Al#7": "0.05 -0.15 -0.03"}, "isotopes_in_r²SCAN": [{"change": "D in place of H at H#1", "wavenumber_cm⁻¹": 409, "shift_cm⁻¹": -8.5, "ratio_of_H's_to_D's": 1.021}], "by_method_with_64_sites_and_one_k_point_cm⁻¹": {"r²SCAN": 423, "HSE06": 422, "PBEsol": 407, "RPBE": 416}, "methods'_range_as_%_of_their_mean": 3.7}, {"r²SCAN_wavenumber_cm⁻¹": 417, "degeneracy": 1, "lies": "3% above the host's phonon bands, but so near them that the longest longitudinal optical waves, which the cell lacks, may reach it", "shares_of_its_kinetic_energy": {"Al#3": 0.3, "Al#5": 0.13, "H#1": 0.12, "Al#7": 0.06, "As#4": 0.03, "Al#6": 0.03}, "moves_for_a_longest_of_1": {"H#1": "-0.31 0.48 -0.82", "Al#3": "-0.10 0.15 -0.24", "As#4": "0.02 -0.03 0.05", "Al#5": "0.05 -0.05 -0.19", "Al#6": "-0.08 0.01 0.04", "Al#7": "-0.02 0.12 0.05"}, "isotopes_in_r²SCAN": [{"change": "D in place of H at H#1", "wavenumber_cm⁻¹": 408, "shift_cm⁻¹": -8.7, "ratio_of_H's_to_D's": 1.021}], "by_method_with_64_sites_and_one_k_point_cm⁻¹": {"r²SCAN": 441, "HSE06": 441, "PBEsol": 473, "RPBE": 457}, "methods'_range_as_%_of_their_mean": 7.0}, {"r²SCAN_wavenumber_cm⁻¹": 269, "degeneracy": 1, "lies": "in the gap between the host's phonon bands, from 217 to 329 cm⁻¹", "shares_of_its_kinetic_energy": {"H#1": 0.4, "Al#3": 0.27, "As#2": 0.09, "Al#5": 0.03, "Al#6": 0.03}, "moves_for_a_longest_of_1": {"H#1": "-0.59 0.13 -0.80", "As#2": "0.04 -0.03 -0.02", "Al#3": "-0.07 0.08 0.11"}, "changes_of_bonds_with_those_moves": {"H#1–Al#3": 0.22}, "direction_of_H#1's_move": "11° from a ⟨110⟩ direction", "isotopes_in_r²SCAN": [{"change": "D in place of H at H#1", "no_value": "It then mixes with other modes, or no longer counts as local."}]}, {"r²SCAN_wavenumber_cm⁻¹": 263, "degeneracy": 1, "lies": "in the gap between the host's phonon bands, from 217 to 329 cm⁻¹", "motion": "H#1 moves across its bonds to As#2 and Al#3: a bend, or wag.", "shares_of_its_kinetic_energy": {"H#1": 0.64, "Al#7": 0.05, "Al#6": 0.02, "Al#3": 0.02}, "moves_for_a_longest_of_1": {"H#1": "0.58 0.79 -0.21", "Al#7": "0.00 -0.05 0.00"}, "direction_of_H#1's_move": "15° from a ⟨110⟩ direction", "isotopes_in_r²SCAN": [{"change": "D in place of H at H#1", "no_value": "It then mixes with other modes, or no longer counts as local."}]}, {"r²SCAN_wavenumber_cm⁻¹": 242, "degeneracy": 1, "lies": "in the gap between the host's phonon bands, from 217 to 329 cm⁻¹", "shares_of_its_kinetic_energy": {"Al#3": 0.38, "H#1": 0.21, "As#4": 0.09, "As#2": 0.09}, "moves_for_a_longest_of_1": {"H#1": "0.53 -0.30 0.79", "As#2": "0.02 -0.03 -0.06", "Al#3": "-0.16 0.16 0.12", "As#4": "0.04 -0.04 0.06", "Al#5": "-0.01 0.01 -0.06"}, "changes_of_bonds_with_those_moves": {"H#1–Al#3": 0.25}, "direction_of_H#1's_move": "21° from a ⟨110⟩ direction", "isotopes_in_r²SCAN": [{"change": "D in place of H at H#1", "no_value": "It then mixes with other modes, or no longer counts as local."}]}], "light_atoms_in_r²SCAN": [{"atom": "H#1", "neighbours_Å": {"As#2": 1.54, "Al#3": 1.824}, "angle_between_them_°": 177, "principal_axes": [{"axis": "-0.58 0.58 0.57", "force_constant_eV/Å²": 16.8, "own_wavenumber_cm⁻¹": 2130, "quartiles_cm⁻¹": [2140, 2140, 2140]}, {"axis": "0.68 0.74 -0.06", "force_constant_eV/Å²": 0.3, "own_wavenumber_cm⁻¹": 284, "quartiles_cm⁻¹": [260, 260, 260]}, {"axis": "0.45 -0.35 0.82", "force_constant_eV/Å²": 0.28, "own_wavenumber_cm⁻¹": 277, "quartiles_cm⁻¹": [240, 270, 270]}], "harmonic_zero_point_energy_saved_by_D_meV": 48}], "bonds_by_method_with_64_sites_and_one_k_point_Å": {"H#1–As#2": {"r²SCAN": 1.545, "HSE06": 1.543, "PBEsol": 1.577, "RPBE": 1.569}}, "host_crystal": {"primitive_cell_Å": ["2.8394 -2.8394 0.0000", "-2.8394 0.0000 -2.8393", "2.8394 2.8394 0.0000"], "supercell_matrices": {"64 sites": [[-2, -4, -2], [-2, 0, 2], [-2, 0, -2]]}}, "run_times": ["r²SCAN relaxation, force constants and local modes, in VASP, in the small cell, on a 2×2×2 k-mesh (65 atoms): 2,365 s on 32 vCPUs (AMD EPYC).", "r²SCAN relaxation and displacements, in VASP, in the small cell (65 atoms): 668 s on 16 vCPUs (AMD EPYC).", "HSE06 relaxation and displacements, in VASP, in the small cell (65 atoms): 819 s on 32 vCPUs (AMD EPYC).", "PBEsol relaxation and displacements, in VASP, in the small cell (65 atoms): 202 s on 16 vCPUs (AMD EPYC).", "RPBE relaxation and displacements, in VASP, in the small cell (65 atoms): 249 s on 16 vCPUs (Intel Xeon).", "r²SCAN single point at another spin, in VASP, in the small cell (65 atoms): 103 s on 16 vCPUs (Intel Xeon)."]}